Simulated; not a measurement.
{"material": "perovskite BaCeO₃, stress-free", "wanted": "its energy against competing phases", "series": ["perovskite BaMO₃, stress-free: M changes", "perovskite ACeO₃, stress-free: A changes"], "method": "Plane-wave PAW DFT in VASP 6.6.1 (a patched build, r10), at 0 K and without spin, in a neutral periodic cell, Ba₄Ce₄O₁₂. It has a cutoff of 600 eV, mostly the GW potentials, a correction for Pulay stress, and 16 k-points, moved a quarter of a step off Γ. The learned potential PET-MAD searched for distortions from 34 shaken starts, and PBEsol relaxed its lowest 2 minima and went on from the lowest. Each functional relaxed the atoms and the lattice itself, and went on downhill wherever a vibration at Γ was unstable, alone or with a strain, whose stiffness was taken from the learned potential. So only distortions with this cell's period were tried. Each other phase has its own search and relaxations, in a cell and on a k-mesh of its own. The ilmenite-type, 4H hexagonal and defect-pyrochlore cells had no test of their vibrations in DFT. HSE06's energies are for the r²SCAN+rVV10 structures, as PBEsol's on a fine k-mesh plus the hybrid's change from it on a coarse one.", "definitions": "A formula unit is that of the undoped host, BaCeO₃, with its share of any added or missing atoms. Energies have no zero-point or thermal part, and no surfaces. A cell's framework is the bonds of the cations on Ce's sites, up to 1.3 times each one's mean length. The cell counts as its phase while it keeps most of the ideal framework's bonds, gains few others, and keeps roughly its shape, so it may be tilted, distorted, or rebuilt around a dopant. Coordinations are Hoppe's effective ones.", "known_errors": ["These energies have no check against measurements for such oxides.", "In four cases, finer k-meshes moved these energies by up to 1.5 meV per formula unit (6% of that difference), and HSE06's by up to 4 meV (1% of that one).", "The learned potential slightly favours polar forms. Of the first 135 cells that were searched again from another seed, two ended lower, by 1 and 4 meV per formula unit. "], "the ilmenite-type phase's energy over the perovskite one's, in meV per formula unit": {"r²SCAN+rVV10": 411.6, "PBEsol": 290.3, "LDA": 339.1, "HSE06": 257.1, "methods_agree_on_the_sign": "yes"}, "the 4H hexagonal phase's energy over the perovskite one's, in meV per formula unit": {"r²SCAN+rVV10": 698.8, "PBEsol": 570.0, "LDA": 648.7, "HSE06": 541.3, "methods_agree_on_the_sign": "yes"}, "the defect-pyrochlore phase's energy over the perovskite one's, in meV per formula unit": {"r²SCAN+rVV10": 1182.8, "PBEsol": 1023.6, "LDA": 1051.3, "HSE06": 1052.7, "methods_agree_on_the_sign": "yes"}, "each_phase_in_r²SCAN+rVV10": {"perovskite": {"space_group": "Pnma", "a_b_c_A": [4.402, 4.402, 4.386], "volume_per_formula_unit_A3": 85.01, "mean_bond_A_and_coordination": {"Ba": [2.862, 7.7], "Ce": [2.249, 6.0]}, "framework's_bonds": {"ideal": 24, "lost": 0, "new": 0}, "largest_shift_from_an_ideal_site_A": 0.51, "HSE06_gap_eV": 4.12}, "ilmenite-type": {"space_group": "R-3", "a_b_c_A": [6.172, 6.172, 16.648], "volume_per_formula_unit_A3": 91.54, "mean_bond_A_and_coordination": {"Ba": [2.693, 5.8], "Ce": [2.265, 6.0]}, "framework's_bonds": {"ideal": 12, "lost": 0, "new": 0}, "largest_shift_from_an_ideal_site_A": 0.14, "HSE06_gap_eV": 4.19}, "4H hexagonal": {"space_group": "P31c", "a_b_c_A": [6.338, 6.338, 10.774], "volume_per_formula_unit_A3": 93.69, "mean_bond_A_and_coordination": {"Ba": [2.732, 5.3], "Ce": [2.253, 6.0]}, "framework's_bonds": {"ideal": 24, "lost": 0, "new": 0}, "largest_shift_from_an_ideal_site_A": 1.0, "HSE06_gap_eV": 4.03}, "defect-pyrochlore": {"space_group": "Fd-3m", "a_b_c_A": [11.373, 11.373, 11.373], "volume_per_formula_unit_A3": 91.94, "mean_bond_A_and_coordination": {"Ba": [2.709, 6.0], "Ce": [2.258, 6.0]}, "framework's_bonds": {"ideal": 24, "lost": 0, "new": 0}, "largest_shift_from_an_ideal_site_A": 0.29, "HSE06_gap_eV": 1.89}}, "run_times": ["a search with the learned potential PET-MAD, 4 runs (10 to 20 atoms): 24 to 75 s each on 16 vCPUs (AMD EPYC).", "PBEsol relaxation in VASP, 9 runs (10 to 20 atoms): 42 to 974 s each on 16 vCPUs (AMD EPYC, Intel Xeon).", "PBEsol forces on displaced atoms in VASP, 2 runs (20 atoms): 935 to 2,301 s each on 16 vCPUs (AMD EPYC, Intel Xeon).", "r²SCAN+rVV10 relaxation in VASP, 5 runs (10 to 20 atoms): 410 to 1,681 s each on 16 vCPUs (AMD EPYC, Intel Xeon).", "PBEsol permittivity and Born charges by perturbation theory in VASP, 2 runs (20 atoms): 871 to 1,005 s each on 16 vCPUs (AMD EPYC, Intel Xeon).", "r²SCAN+rVV10 forces on displaced atoms in VASP, 3 runs (20 atoms): 1,444 to 1,527 s each on 16 vCPUs (AMD EPYC, Intel Xeon).", "r²SCAN+rVV10 relaxation under constant forces in VASP (20 atoms): 1,291 s on 16 vCPUs (AMD EPYC).", "r²SCAN+rVV10 levels on a fine mesh in VASP (20 atoms): 620 s on 16 vCPUs (AMD EPYC).", "PBEsol relaxation under constant forces in VASP (20 atoms): 513 s on 16 vCPUs (AMD EPYC).", "PBEsol levels on a fine mesh in VASP, 5 runs (10 to 20 atoms): 96 to 1,477 s each on 16 vCPUs (AMD EPYC, Intel Xeon).", "LDA relaxation in VASP, 4 runs (10 to 20 atoms): 102 to 467 s each on 16 vCPUs (AMD EPYC).", "LDA forces on displaced atoms in VASP (20 atoms): 1,090 s on 16 vCPUs (AMD EPYC).", "LDA permittivity and Born charges by perturbation theory in VASP (20 atoms): 1,011 s on 16 vCPUs (AMD EPYC).", "LDA relaxation under constant forces in VASP (20 atoms): 464 s on 16 vCPUs (AMD EPYC).", "LDA levels on a fine mesh in VASP (20 atoms): 407 s on 16 vCPUs (AMD EPYC).", "HSE06 single point in VASP, 4 runs (10 to 20 atoms): 265 to 1,179 s each on 32 vCPUs (AMD EPYC, Intel Xeon).", "dielectric-dependent hybrid single point in VASP (20 atoms): 569 s on 32 vCPUs (AMD EPYC)."]}